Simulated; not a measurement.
{"material": "P6₃/m Nb₃S₄(10-10) on P-3m1 HfS₂(0001)", "family": "metals on semiconductors and insulators", "design": {"substrate": "HfS2", "film": "Nb3S4", "fit": 1}, "method": "One abrupt interface between two stoichiometric slabs in vacuum, at 0 K, with the film strained to the substrate. Indices are on the axes of each space group's standard setting. Each crystal was relaxed beforehand in r²SCAN+rVV10 in VASP. The learned potential PET-MAD ranked its faces and endings, and with D3 chose the arrangement, and but for magnetic metals and some other magnets set the film's thinning and inner displacements and each slab's far face, which DFT holds as they are. r²SCAN+rVV10 in our DFT code (PAW, 480 eV, dipole correction) relaxed up to 6 Å on each side of the interface, and the same atoms of each slab alone, for up to three pairs of endings. The values are those of the pair with the highest work of separation less the cost of its two cuts, which is the potential's less what the bare slabs gain in DFT. Band edges are those of the unstrained bulk crystals in HSE06, plus any spin–orbit shift from r²SCAN in VASP, lined up by the atoms' potentials in each slab's middle, and followed to the interface along any field there.", "check_against_measurements": {"summary": "The barriers were compared with published measurements on 249 pairs, whatever face was measured and with a pair's two barriers related by its measured gap, and were 0.45 eV off for electrons and 0.53 for holes (root mean square), with the largest misses on wide gaps. Their differences between two substrates under one metal beat predicting none, though for electrons only narrowly without the gaps of over 5 eV, but those between two metals on one substrate didn't: they were 0.44 eV off against 0.38, though 70% of those measured at 0.2 eV or more had the right sign. The works were compared with those of 62 pairs, mostly from liquid drops on ceramics or glass and then raised by 28% (the median by which the solid metals' calculated surface energies exceed their liquids' measured surface tensions), and were 0.76 J/m² too high on average, most of all on nitrides, SiC and diamond, and their differences were worse than predicting none (1.04 against 0.54 J/m²). The dipole is unchecked. Where two metals' barriers were calculated to differ by 0.65 eV or more, the measured difference was typically a third of that, so a ranking of metals is the calculation's, and may not hold in real contacts. The 25 electron barriers that were calculated at 0.6 eV or less, with 1.5 eV or more for holes, were 0.5 eV too low on average. About a fifth of the library was added after this comparison: most of its magnets, ordered alloys and semimetals, every crystal of over 24 atoms, and those with Pr, Nd or a noble gas. Eleven electron barriers with those metals, seven of them Cr's, were then 0.77 eV off, or 0.43 without Cr on BN, which was 2.2 eV too low. Three more were stopped unfinished.", "properties": {"electron barrier": {"bar": "missed, with an error in a change of substrate of 0.63 eV, against a bar of 0.40 and 1.31 for predicting no change", "least_change_taken_as_resolved": "0.65 eV"}, "hole barrier": {"bar": "missed, with an error in a change of substrate of 0.80 eV, against a bar of 0.40 and 1.71 for predicting no change", "least_change_taken_as_resolved": "0.8 eV"}}, "failed": {"a barrier's change between two metals on one substrate": "an error of 0.44 eV, against a bar of 0.40 and 0.38 for predicting no change", "work of separation": "an error in a change of 1.04 J/m², against a bar of 0.45 and 0.54 for predicting no change"}}, "known_limit": "Against measurements of liquid metals on crystals with a gap, this method's works of separation did worse than predicting no change. They are those of ideal, clean faces, and can be many times the measured ones, above all on diamond, SiC and nitrides.", "warnings": ["Nothing tests how far the two crystals would react in time, or whether this interface could be grown. Other faces, endings or oxygen contents can give very different values."], "caution": "Some of these results are doubtful; see the notes after them.", "substrate": {"formula": "HfS2", "space_group": "P-3m1", "lattice_lengths_A": [3.63, 3.63, 5.885], "face": "(0001)", "cells_in_the_ending": 1, "outer_planes_before_relaxing": "S, Hf at 1.4 Å, S at 2.9 Å", "on_the_relaxed_bare_face": "each element's outermost atom lies at a depth of 0.0 Å for S and 1.4 Å for Hf", "hse06_gap_eV": 1.85, "r2scan_rvv10_gap_without_spin_orbit_coupling_eV": 1.33, "spin_orbit_coupling_included": true, "bare_ionisation_energy_eV": 6.81, "bare_electron_affinity_eV": 4.96}, "film": {"formula": "Nb3S4", "space_group": "P6_3/m", "lattice_lengths_A": [9.586, 9.586, 3.385], "face": "(10-10)", "cells_in_the_ending": 1, "outer_planes_before_relaxing": "Nb, S at 0.5 Å, S at 1.4 Å, Nb at 1.9 Å", "on_the_relaxed_bare_face": "each element's outermost atom lies at a depth of 0.0 Å for Nb and 0.2 Å for S", "note": "The lattice lengths are the unstrained crystal's, and the bare levels the strained film's.", "bare_work_function_eV": 3.6}, "fit": "4 cells of Nb₃S₄(10-10) on 11 of HfS₂(0001), with [1-210] along [5-4-10], in 125.5 Å² and 244 atoms; the film is strained by +1.5% and −4.7% in the plane and +1.9% along its normal", "values": {"electron_barrier_eV": 0.25, "hole_barrier_eV": 1.6, "work_of_separation_J_per_m2": 0.96, "shortest_distance_across_A": 2.5, "interface_dipole_eV": -1.62}, "standard_errors": {"electron_barrier_eV": 0.2, "hole_barrier_eV": 0.2, "interface_dipole_eV": 0.2}, "definitions": {"electron_barrier_eV": "The substrate's conduction edge less the Fermi level.", "hole_barrier_eV": "The Fermi level less the substrate's valence edge.", "work_of_separation_J_per_m2": "The energy to part the interface into two relaxed slabs, with the film still strained.", "shortest_distance_across_A": "The shortest distance between an atom of the substrate and one of the film.", "interface_dipole_eV": "How far joining raises the film's levels against the substrate's, from where a common vacuum level puts them.", "standard_errors": "Rough allowances for tied endings, a field in a slab, charge in r²SCAN's bands or a semimetal's gap on the k-mesh. They aren't statistical, and leave out the method's own error."}, "search": ["the learned potential PET-MAD, with D3's dispersion, relaxed 32 placings of 2 pairs of endings, and has a work of separation of 1.28 J/m² for this one", "HfS₂ ends, before relaxing and in one cell of its face, in S, Hf at 1.4 Å, S at 2.9 Å", "Nb₃S₄ ends, before relaxing and in one cell of its face, in Nb, S at 0.5 Å, S at 1.4 Å, Nb at 1.9 Å"], "other_endings": ["in the same DFT with Nb₃S₄ ending in S, S₂ at 0.4 Å, Nb at 0.7 Å, Nb₂ at 1.8 Å, which ranks 0.62 J/m² behind: electron barrier 0.30 eV, hole barrier 1.55 eV, dipole −0.13 eV and work of separation 0.33 J/m², with a bare work function of 5.13 eV for Nb₃S₄ and S–S nearest across (its joined cell's furthest atom, of Nb, moved 0.22 Å)"], "bonding": "shortest distance across 2.50 Å (Nb–S, the film's atom first); contacts within 1.17 times their covalent radii and 0.7 Å of both atoms' shortest: Nb–S 8.0 per nm² at 2.50–3.00 Å", "structure": {"cell_A": [[-1.815, 9.431, 0.0], [-12.704, -3.144, 0.0], [0.0, 0.0, 51.2]], "symbols": "S Hf S S Hf S S Hf S S Hf S S Hf S S Hf S S Hf S S Hf S S Hf S S Hf S S Hf S S Hf S S Hf S S Hf S S Hf S S Hf S S Hf S S Hf S S Hf S S Hf S S Hf S S Hf S S Hf S S Hf S S Hf S S Hf S S Hf S S Hf S S Hf S S Hf S S Hf S S Hf S S Hf S S Hf S S Hf S S Hf S S Hf S S Hf S S Hf S S Hf S S Hf S S Hf S S Hf S S Hf S S S S Nb Nb Nb Nb S S S Nb S S Nb S S S Nb Nb Nb Nb S S S Nb S S Nb S S S Nb Nb Nb Nb S S S Nb S S Nb S S S Nb Nb Nb Nb S S S Nb S S Nb S S S Nb Nb Nb Nb S S S Nb S S Nb S S S Nb Nb Nb Nb S S S Nb S S Nb S S S Nb Nb Nb Nb S S S Nb S S Nb S S S Nb Nb Nb Nb S S S Nb S S Nb", "substrate_atoms": 132, "positions_from_the_learned_potential_A": [[-9.08, 1.04, 6.65], [-10.89, -0.01, 8.09], [-10.89, 2.09, 9.52], [-9.07, 1.05, 12.53], [-10.89, 0.0, 13.97], [-10.89, 2.1, 15.4], [-9.07, 1.05, 18.42], [-10.89, 0.0, 19.85], [-10.89, 2.1, 21.29], [-9.06, 1.15, 24.24], [-10.9, 0.09, 25.54], [-10.93, 2.08, 27.21], [-10.89, 4.18, 6.65], [-12.71, 3.13, 8.09], [-12.71, 5.23, 9.52], [-10.89, 4.19, 12.53], [-12.7, 3.14, 13.97], [-12.7, 5.24, 15.4], [-10.89, 4.19, 18.42], [-12.7, 3.14, 19.85], [-12.7, 5.24, 21.29], [-10.89, 4.21, 24.38], [-12.75, 3.16, 25.76], [-12.77, 5.25, 27.19], [-5.45, 1.04, 6.65], [-7.27, -0.01, 8.09], [-7.26, 2.09, 9.52], [-5.44, 1.05, 12.53], [-7.26, -0.0, 13.97], [-7.26, 2.1, 15.4], [-5.44, 1.05, 18.42], [-7.26, -0.0, 19.85], [-7.26, 2.1, 21.29], [-5.44, 1.06, 24.19], [-7.24, -0.01, 25.59], [-7.08, 2.08, 27.18], [-7.26, 4.18, 6.65], [-9.08, 3.13, 8.09], [-9.08, 5.23, 9.52], [-7.26, 4.19, 12.53], [-9.07, 3.14, 13.97], [-9.07, 5.24, 15.4], [-7.26, 4.19, 18.42], [-9.07, 3.14, 19.85], [-9.07, 5.24, 21.29], [-7.29, 4.13, 24.27], [-9.08, 3.19, 25.77], [-9.07, 5.26, 27.22], [-9.08, 7.33, 6.65], [-10.89, 6.27, 8.09], [-9.08, -1.06, 9.52], [-9.07, 7.33, 12.53], [-10.89, 6.29, 13.97], [-9.07, -1.05, 15.4], [-9.07, 7.33, 18.42], [-10.89, 6.29, 19.85], [-9.07, -1.05, 21.29], [-9.16, 7.3, 24.28], [-10.91, 6.29, 25.81], [-9.14, -0.8, 27.18], [-1.82, 1.04, 6.65], [-3.64, -0.01, 8.09], [-3.63, 2.09, 9.52], [-1.81, 1.05, 12.53], [-3.63, -0.0, 13.97], [-3.63, 2.1, 15.4], [-1.81, 1.05, 18.42], [-3.63, -0.0, 19.85], [-3.63, 2.1, 21.29], [-1.78, 1.05, 24.22], [-3.62, -0.12, 25.51], [-3.53, 2.03, 27.1], [-3.63, 4.18, 6.65], [-5.45, 3.13, 8.09], [-5.45, 5.23, 9.52], [-3.63, 4.19, 12.53], [-5.44, 3.14, 13.97], [-5.44, 5.24, 15.4], [-3.63, 4.19, 18.42], [-5.44, 3.14, 19.85], [-5.44, 5.24, 21.29], [-3.62, 4.18, 24.18], [-5.4, 3.17, 25.61], [-5.45, 5.18, 27.15], [-5.45, 7.33, 6.65], [-7.27, 6.27, 8.09], [-5.45, -1.06, 9.52], [-5.44, 7.33, 12.53], [-7.26, 6.29, 13.97], [-5.44, -1.05, 15.4], [-5.44, 7.33, 18.42], [-7.26, 6.29, 19.85], [-5.44, -1.05, 21.29], [-5.45, 7.22, 24.19], [-7.28, 6.25, 25.66], [-5.45, -1.06, 26.99], [-10.89, -2.1, 6.65], [-1.82, 9.42, 8.09], [-12.71, -1.06, 9.52], [-10.89, -2.1, 12.53], [0.0, 0.0, 13.97], [-12.7, -1.05, 15.4], [-10.89, -2.1, 18.42], [0.0, 0.0, 19.85], [-12.7, -1.05, 21.29], [-10.88, -2.09, 24.31], [-1.83, 9.36, 25.66], [-12.68, -0.97, 27.13], [-12.71, 1.04, 6.65], [-1.82, 3.13, 8.09], [-1.82, 5.23, 9.52], [-12.7, 1.05, 12.53], [-1.81, 3.14, 13.97], [-1.81, 5.24, 15.4], [-12.7, 1.05, 18.42], [-1.81, 3.14, 19.85], [-1.81, 5.24, 21.29], [-12.72, 1.13, 24.19], [-1.79, 3.18, 25.57], [-1.85, 5.13, 27.21], [-1.82, 7.33, 6.65], [-3.64, 6.27, 8.09], [-3.63, 8.38, 9.52], [-1.81, 7.33, 12.53], [-3.63, 6.29, 13.97], [-3.63, 8.38, 15.4], [-1.81, 7.33, 18.42], [-3.63, 6.29, 19.85], [-3.63, 8.38, 21.29], [-1.81, 7.29, 24.28], [-3.65, 6.23, 25.7], [-3.68, 8.34, 27.04], [-2.15, 5.05, 44.55], [-3.24, 1.74, 44.31], [-4.28, 7.7, 44.01], [-1.28, 0.39, 43.63], [-3.89, 5.31, 42.89], [-1.86, 3.42, 42.74], [-4.5, 8.42, 41.59], [-1.52, 1.17, 41.37], [-2.53, 6.9, 41.32], [-3.61, 3.7, 41.04], [-3.96, 5.77, 39.46], [-4.5, 8.17, 39.04], [-2.12, 5.11, 38.0], [-2.65, 7.51, 37.58], [-1.21, 0.21, 36.08], [-4.1, 6.45, 35.72], [-3.31, 2.81, 35.56], [-2.13, 4.94, 35.36], [-2.96, 0.52, 34.41], [-2.75, 8.09, 34.16], [-3.57, 3.66, 33.23], [-2.39, 5.79, 33.01], [-1.59, 2.16, 32.86], [-4.49, 8.41, 32.48], [-3.04, 1.2, 31.0], [-3.61, 3.57, 30.48], [-1.24, 0.47, 29.59], [-1.77, 2.77, 29.02], [-11.68, 2.69, 44.55], [-12.77, -0.62, 44.31], [-13.8, 5.35, 44.01], [-10.81, -1.97, 43.63], [-13.42, 2.95, 42.89], [-11.39, 1.06, 42.74], [-14.03, 6.07, 41.59], [-11.05, -1.19, 41.37], [-12.06, 4.54, 41.32], [-13.14, 1.34, 41.04], [-13.49, 3.41, 39.46], [-14.03, 5.81, 39.04], [-11.64, 2.75, 38.0], [-12.18, 5.15, 37.58], [-10.74, -2.15, 36.08], [-13.63, 4.09, 35.72], [-12.83, 0.45, 35.56], [-11.66, 2.59, 35.36], [-12.49, -1.85, 34.41], [-12.29, 5.71, 34.18], [-13.09, 1.29, 33.22], [-11.93, 3.42, 33.01], [-11.14, -0.24, 32.88], [-14.03, 6.02, 32.49], [-12.58, -1.27, 30.99], [-13.03, 1.08, 30.34], [-10.72, -2.14, 29.71], [-11.12, 0.15, 29.03], [-8.5, 3.48, 44.55], [-9.59, 0.17, 44.31], [-10.63, 6.13, 44.01], [-7.63, -1.18, 43.63], [-10.25, 3.74, 42.89], [-8.21, 1.84, 42.74], [-10.85, 6.85, 41.59], [-7.88, -0.41, 41.37], [-8.88, 5.33, 41.32], [-9.96, 2.13, 41.04], [-10.31, 4.2, 39.46], [-10.85, 6.6, 39.04], [-8.47, 3.54, 38.0], [-9.01, 5.94, 37.58], [-7.56, -1.36, 36.08], [-10.45, 4.88, 35.72], [-9.66, 1.24, 35.56], [-8.48, 3.37, 35.36], [-9.31, -1.08, 34.42], [-9.08, 6.51, 34.18], [-9.94, 2.05, 33.23], [-8.77, 4.2, 33.02], [-7.97, 0.54, 32.89], [-10.84, 6.75, 32.53], [-9.42, -0.62, 31.07], [-9.93, 1.74, 30.49], [-7.47, -1.31, 29.76], [-8.1, 0.94, 29.15], [-5.33, 4.27, 44.55], [-6.42, 0.96, 44.31], [-7.45, 6.92, 44.01], [-4.46, -0.4, 43.63], [-7.07, 4.53, 42.89], [-5.04, 2.63, 42.74], [-7.68, 7.64, 41.59], [-4.7, 0.38, 41.37], [-5.7, 6.11, 41.32], [-6.78, 2.91, 41.04], [-7.14, 4.98, 39.46], [-7.68, 7.38, 39.04], [-5.29, 4.32, 38.0], [-5.83, 6.72, 37.58], [-4.39, -0.57, 36.08], [-7.28, 5.67, 35.72], [-6.48, 2.02, 35.56], [-5.31, 4.16, 35.36], [-6.13, -0.28, 34.42], [-5.9, 7.31, 34.17], [-6.77, 2.85, 33.23], [-5.58, 4.99, 33.02], [-4.78, 1.38, 32.88], [-7.65, 7.59, 32.51], [-6.22, 0.31, 31.03], [-6.89, 2.66, 30.52], [-4.36, -0.25, 29.6], [-4.97, 2.05, 29.16]], "relaxed_positions_A": [[-9.08, 1.04, 6.65], [-10.89, -0.01, 8.09], [-10.89, 2.09, 9.52], [-9.07, 1.05, 12.53], [-10.89, 0.0, 13.97], [-10.89, 2.1, 15.4], [-9.07, 1.05, 18.42], [-10.89, 0.0, 19.85], [-10.89, 2.1, 21.29], [-9.06, 1.12, 24.25], [-10.92, 0.06, 25.55], [-10.93, 2.07, 27.2], [-10.89, 4.18, 6.65], [-12.71, 3.13, 8.09], [-12.71, 5.23, 9.52], [-10.89, 4.19, 12.53], [-12.7, 3.14, 13.97], [-12.7, 5.24, 15.4], [-10.89, 4.19, 18.42], [-12.7, 3.14, 19.85], [-12.7, 5.24, 21.29], [-10.89, 4.22, 24.36], [-12.74, 3.16, 25.77], [-12.76, 5.24, 27.21], [-5.45, 1.04, 6.65], [-7.27, -0.01, 8.09], [-7.26, 2.09, 9.52], [-5.44, 1.05, 12.53], [-7.26, 0.0, 13.97], [-7.26, 2.1, 15.4], [-5.44, 1.05, 18.42], [-7.26, 0.0, 19.85], [-7.26, 2.1, 21.29], [-5.44, 1.05, 24.22], [-7.26, -0.03, 25.62], [-7.14, 2.09, 27.18], [-7.26, 4.18, 6.65], [-9.08, 3.13, 8.09], [-9.08, 5.23, 9.52], [-7.26, 4.19, 12.53], [-9.07, 3.14, 13.97], [-9.07, 5.24, 15.4], [-7.26, 4.19, 18.42], [-9.07, 3.14, 19.85], [-9.07, 5.24, 21.29], [-7.27, 4.16, 24.26], [-9.09, 3.18, 25.76], [-9.06, 5.24, 27.24], [-9.08, 7.33, 6.65], [-10.89, 6.27, 8.09], [-9.08, -1.06, 9.52], [-9.07, 7.33, 12.53], [-10.89, 6.29, 13.97], [-9.07, -1.05, 15.4], [-9.07, 7.33, 18.42], [-10.89, 6.29, 19.85], [-9.07, -1.05, 21.29], [-9.14, 7.28, 24.29], [-10.9, 6.28, 25.83], [-9.14, -0.85, 27.19], [-1.82, 1.04, 6.65], [-3.64, -0.01, 8.09], [-3.63, 2.09, 9.52], [-1.81, 1.05, 12.53], [-3.63, 0.0, 13.97], [-3.63, 2.1, 15.4], [-1.81, 1.05, 18.42], [-3.63, 0.0, 19.85], [-3.63, 2.1, 21.29], [-1.77, 1.04, 24.23], [-3.62, -0.13, 25.53], [-3.51, 2.02, 27.11], [-3.63, 4.18, 6.65], [-5.45, 3.13, 8.09], [-5.45, 5.23, 9.52], [-3.63, 4.19, 12.53], [-5.44, 3.14, 13.97], [-5.44, 5.24, 15.4], [-3.63, 4.19, 18.42], [-5.44, 3.14, 19.85], [-5.44, 5.24, 21.29], [-3.62, 4.21, 24.19], [-5.41, 3.16, 25.63], [-5.44, 5.17, 27.18], [-5.45, 7.33, 6.65], [-7.27, 6.27, 8.09], [-5.45, -1.06, 9.52], [-5.44, 7.33, 12.53], [-7.26, 6.29, 13.97], [-5.44, -1.05, 15.4], [-5.44, 7.33, 18.42], [-7.26, 6.29, 19.85], [-5.44, -1.05, 21.29], [-5.45, 7.22, 24.19], [-7.27, 6.23, 25.7], [-5.44, -1.07, 27.0], [-10.89, -2.1, 6.65], [-1.82, 9.42, 8.09], [-12.71, -1.06, 9.52], [-10.89, -2.1, 12.53], [0.0, 0.0, 13.97], [-12.7, -1.05, 15.4], [-10.89, -2.1, 18.42], [0.0, 0.0, 19.85], [-12.7, -1.05, 21.29], [-10.87, -2.11, 24.32], [-1.82, 9.35, 25.71], [-12.68, -0.97, 27.15], [-12.71, 1.04, 6.65], [-1.82, 3.13, 8.09], [-1.82, 5.23, 9.52], [-12.7, 1.05, 12.53], [-1.81, 3.14, 13.97], [-1.81, 5.24, 15.4], [-12.7, 1.05, 18.42], [-1.81, 3.14, 19.85], [-1.81, 5.24, 21.29], [-12.72, 1.13, 24.19], [-1.8, 3.17, 25.57], [-1.84, 5.13, 27.22], [-1.82, 7.33, 6.65], [-3.64, 6.27, 8.09], [-3.63, 8.38, 9.52], [-1.81, 7.33, 12.53], [-3.63, 6.29, 13.97], [-3.63, 8.38, 15.4], [-1.81, 7.33, 18.42], [-3.63, 6.29, 19.85], [-3.63, 8.38, 21.29], [-1.81, 7.31, 24.28], [-3.64, 6.23, 25.73], [-3.68, 8.35, 27.07], [-2.15, 5.06, 44.58], [-3.24, 1.75, 44.35], [-4.28, 7.72, 44.04], [-1.28, 0.4, 43.66], [-3.9, 5.32, 42.93], [-1.86, 3.43, 42.77], [-4.5, 8.44, 41.63], [-1.53, 1.18, 41.4], [-2.53, 6.91, 41.35], [-3.61, 3.71, 41.07], [-3.96, 5.78, 39.5], [-4.5, 8.18, 39.07], [-2.12, 5.12, 38.04], [-2.66, 7.52, 37.61], [-1.21, 0.22, 36.12], [-4.1, 6.46, 35.75], [-3.31, 2.82, 35.6], [-2.13, 4.95, 35.4], [-2.96, 0.53, 34.45], [-2.75, 8.09, 34.21], [-3.57, 3.66, 33.26], [-2.39, 5.79, 33.05], [-1.6, 2.17, 32.89], [-4.5, 8.42, 32.52], [-3.06, 1.19, 31.05], [-3.6, 3.58, 30.53], [-1.23, 0.46, 29.63], [-1.78, 2.76, 29.06], [-11.68, 2.71, 44.58], [-12.77, -0.6, 44.35], [-13.8, 5.36, 44.04], [-10.81, -1.96, 43.66], [-13.42, 2.97, 42.93], [-11.39, 1.07, 42.77], [-14.03, 6.08, 41.63], [-11.05, -1.18, 41.4], [-12.06, 4.55, 41.35], [-13.14, 1.35, 41.07], [-13.49, 3.42, 39.5], [-14.03, 5.82, 39.07], [-11.65, 2.76, 38.04], [-12.18, 5.16, 37.61], [-10.74, -2.13, 36.12], [-13.63, 4.11, 35.75], [-12.84, 0.46, 35.6], [-11.66, 2.6, 35.4], [-12.49, -1.84, 34.44], [-12.29, 5.71, 34.22], [-13.1, 1.28, 33.25], [-11.92, 3.42, 33.04], [-11.14, -0.23, 32.9], [-14.03, 6.03, 32.54], [-12.58, -1.27, 31.06], [-13.05, 1.08, 30.4], [-10.73, -2.12, 29.73], [-11.15, 0.18, 29.07], [-8.51, 3.49, 44.58], [-9.59, 0.18, 44.35], [-10.63, 6.14, 44.04], [-7.63, -1.17, 43.66], [-10.25, 3.75, 42.93], [-8.22, 1.86, 42.77], [-10.85, 6.86, 41.63], [-7.88, -0.39, 41.4], [-8.88, 5.34, 41.35], [-9.96, 2.14, 41.07], [-10.31, 4.21, 39.5], [-10.85, 6.61, 39.07], [-8.47, 3.55, 38.04], [-9.01, 5.95, 37.61], [-7.56, -1.35, 36.12], [-10.46, 4.89, 35.75], [-9.66, 1.25, 35.6], [-8.49, 3.38, 35.4], [-9.31, -1.06, 34.45], [-9.08, 6.51, 34.22], [-9.92, 2.05, 33.26], [-8.76, 4.2, 33.05], [-7.96, 0.55, 32.91], [-10.84, 6.77, 32.57], [-9.42, -0.6, 31.11], [-9.93, 1.76, 30.51], [-7.48, -1.32, 29.78], [-8.1, 0.94, 29.17], [-5.33, 4.28, 44.58], [-6.42, 0.97, 44.35], [-7.45, 6.93, 44.04], [-4.46, -0.39, 43.66], [-7.07, 4.54, 42.93], [-5.04, 2.64, 42.77], [-7.68, 7.65, 41.63], [-4.7, 0.39, 41.4], [-5.7, 6.12, 41.35], [-6.79, 2.93, 41.07], [-7.14, 4.99, 39.5], [-7.68, 7.39, 39.07], [-5.29, 4.34, 38.04], [-5.83, 6.74, 37.61], [-4.39, -0.56, 36.12], [-7.28, 5.68, 35.75], [-6.48, 2.03, 35.6], [-5.31, 4.17, 35.4], [-6.13, -0.27, 34.45], [-5.91, 7.31, 34.21], [-6.77, 2.85, 33.26], [-5.58, 4.99, 33.05], [-4.78, 1.38, 32.89], [-7.65, 7.6, 32.55], [-6.25, 0.3, 31.06], [-6.86, 2.67, 30.55], [-4.37, -0.25, 29.62], [-4.93, 2.09, 29.19]], "largest_force_eV_per_A": 0.031}, "notes_on_the_results": {"warnings": ["The Fermi level has reached r²SCAN's own conduction band, whose carriers hold it back, so the barriers are less sure. The edges are read just behind the relaxed atoms."]}, "run_times": ["structure search with the learned potential PET-MAD and D3 (244 atoms): 292 s on 16 vCPUs (AMD EPYC).", "r²SCAN+rVV10 potentials and edges of a bulk crystal in our DFT code (3 atoms): 5 s on 16 vCPUs (AMD EPYC).", "HSE06 band edges of a bulk crystal in our DFT code (3 atoms): 8 s on 16 vCPUs (AMD EPYC).", "r²SCAN+rVV10 relaxation of a slab in our DFT code, 5 runs (112 to 244 atoms): 57 to 848 s each on 16 vCPUs (AMD EPYC).", "r²SCAN+rVV10 single point of a slab in our DFT code, 2 runs (244 atoms): 488 to 1,504 s each on 60 vCPUs (AMD EPYC, Intel Xeon).", "r²SCAN+rVV10 single point of a slab in our DFT code, 3 runs (112 to 132 atoms): 93 to 154 s each on 16 vCPUs (AMD EPYC, Intel Xeon)."]}